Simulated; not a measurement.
{"film": "amorphous InGaZnO₄ of low density (5.53 g/cm³)", "defect": "an added N₂ molecule", "series": "N₂ molecules in amorphous InGaZnO₄ of low density (5.53 g/cm³), from site to site", "method": "Plane-wave PAW DFT in our DFT code, at the one k-point (¼, ¼, ¼) and at the film's own fixed lattice. r²SCAN found the structures, with the middle of a smooth cutoff at 330 eV in the searches and then at 540 eV. HSE06, DD-PBE0 and HISS are single points at those structures, at 510 eV. DD-PBE0 has 1/ε∞ = 0.292 of exact exchange, by the film's calculated ε∞, and HISS is a double range-separated hybrid. An even number of electrons was relaxed without spin, and then tested for a lower magnetic state in r²SCAN, but not in the hybrids. \"HSE06, relaxed\" is no single point, but has each structure converged again in HSE06. At each charge DFT relaxed starting structures about the site. Where a first round of those gave a form of the wanted sort, with an even number of electrons, a learned potential proposed more. The lowest form of that sort was taken, which needn't be the lowest in the cell. Where hops were searched, it then settled, step by step, into any lower minimum that it reaches with its charge kept, either over less than 0.2 eV or, if that minimum is no hop away, by a way no higher than its lowest hop. The film wasn't annealed about it. Only whole, neutral N₂ was searched. The first starts lay within about 3.5 Å of the chosen O, and were followed wherever they relaxed to. No dispersion correction was added, which would lower a molecule's energy in the film. Its turning and rattling are treated as harmonic vibrations, which is crude in a wide void. A hop moves the defect by over 1.5 Å, or changes which anions are bonded to each other. It keeps its charge all the way, and in r²SCAN has a barrier back of at least 0.15 eV. Ways on which the charge leaves for a band weren't aimed at, and don't count. A hop may only cross the void that it's in, and leaving that can take several times as much, so the lowest doesn't show how mobile it is. It starts beside its cell's widest void, so the barriers to leaving that are probably higher than those between narrower places. A hop's barrier is r²SCAN's highest saddle over the start, with no zero-point energy or correction for images. Where it has several, those within 0.1 eV of that one were tested too, and some lower ones, as where its prefactor is large. Its rate adds the waiting time over any of them that lengthens the wait by a quarter or more in some method. An untested one may still be the slowest. A rate is along that one way, and counts no time in any minimum but the start. A hop's end may fall further. A single hop may be undone, so these aren't the activation energies of diffusion. Climbing-image nudged elastic bands (NEBs) ran towards the likeliest neighbouring minima. A saddle was sought at each hump, and any that converged was relaxed down both sides, until saddles, or NEBs with no hump, joined the two ends, or a few rounds had run. The lowest hops found are given, with each sort of end in turn. Rates are from harmonic transition-state theory with quantum modes and no thermal expansion, times Skodje and Truhlar's tunnelling factor for a parabolic barrier. A prefactor is one saddle's rate divided by exp(−barrier/kT), so it includes the zero-point energy, which the barrier leaves out. Every method's rate has r²SCAN's prefactor, in which any other mode within 15 cm⁻¹ of zero counts as 15. The modes are the whole cell's, at the lower cutoff. Structures and charges are r²SCAN's. A way that was still unjoined after a few rounds of NEBs was dropped, unless those put it under every joined hop, in which case more were run. In, Ga and Zn count as bonded to O, F or N within 2.65, 2.35 and 2.5 Å, and to Cl within 0.35 more. Two anions are bonded within 2.1 Å, or 2.3 with Cl. A metal's count of O leaves out an added O₂. Its bond to O is broken or made if it passes that length by 0.15 Å on both sides.", "film's_making": "The film is modelled by 8 cubic, periodic and stoichiometric cells of 168 atoms, with no surface and no hydrogen of their own. A learned potential cooled each from a melt, at 10 K/ps from 1,900 to 700 K, in a swollen box that it then released, which left it less dense, with wider voids. r²SCAN relaxed the cells to zero pressure, though a cube keeps a shear stress of about 1 GPa, and aged them: it put a vacancy (neutral, and +2) or a proton at each O, or a hydride beside each metal atom, relaxed, undid that and relaxed again, and kept any form that was over 0.04 eV lower with no O–O or metal–metal bond. A wider search can still find lower ones. A sputtered or ALD film isn't made so, and its structure may differ.", "known_errors": "At 14 sites of seven such defects in two compositions, r²SCAN's search was repeated with about twice the starts and paths. Two, of F and Cl in an O's place, found lower starts and hadn't ended. Of the others' 14 lowest barriers, eight stayed within 0.05 eV, and six fell, by 3 to 23%, so a lower hop is often missed. Converged again in cells four times as large, in r²SCAN at the lower cutoff, 13 barriers moved by 0.06 eV (root mean square; 4% of their mean), and one of them by about 20%. Another, which moves 26 atoms, didn't converge there. At the same structures, 94 r²SCAN barriers, none of them O₂'s, differed in VASP by 0.05 eV (root mean square; 4% of their mean), and the oxide ion's by 9%. Against the RPA at the same structures, 131 barriers of F, Cl, N₂ and the oxide ion differed by 8% in r²SCAN, 4% in HSE06, 5% in DD-PBE0 and 14% in HISS (root mean squares, over their mean of 1.3 eV). These defects' prefactors weren't tested, and nor was the harmonic approximation.", "lab_check": "We know of no measured barrier or rate that is surely this defect's, so these values are unchecked.", "cell": {"atoms": "In24 Ga24 Zn24 O96", "side_Å": 13.09, "film's_density_g/cm³": 5.53}, "site": "cell 5, site 94, an O that was chosen beside its cell's widest void", "charges": [{"charge": "0", "start": {"it_is": "an N₂ molecule", "bonds": ["N–N at 1.096 Å"], "its_anions": [{"atom": "N", "its_metals_(and_how_many_O_each_has)": "none", "Bader_charge_e": 0.0}, {"atom": "N", "its_metals_(and_how_many_O_each_has)": "none", "Bader_charge_e": -0.07}]}, "search": "12 relaxations at neighbouring places, 7 NEBs and 6 saddles, some of which may be the same", "hops": [{"hop": "N₂ moves to another place", "its_move_Å": 3.38, "saddles_on_the_way": 2, "film's_change": {"furthest_move": "N by 3.89 Å", "move_over_0.5_Å": "2 N"}, "saddle": {"its_unstable_mode_moves_most": "N", "bonds": ["N–N at 1.098 Å"], "its_anions": [{"atom": "N", "its_metals_(and_how_many_O_each_has)": "none", "Bader_charge_e": -0.08}, {"atom": "N", "its_metals_(and_how_many_O_each_has)": "none", "Bader_charge_e": -0.01}], "atoms_within_3.5_Å_of_the_moving_N_xyz": "N 0.00 0.00 0.00; N -0.14 0.76 0.78; O 1.03 -1.76 1.39; Ga -0.72 2.11 -1.38; O -0.47 0.76 -2.61; Ga -0.44 -1.53 2.33; O -2.12 -1.08 1.56; O -2.38 1.64 -0.46; O 0.92 2.69 -0.75; O 2.65 0.79 1.10; Ga 2.64 -1.08 1.01; Zn -3.16 0.61 1.03; O 2.68 0.74 -1.94; Ga 2.74 2.00 -0.32; Zn 1.16 -0.11 -3.21", "imaginary_wavenumber_cm⁻¹": 73}, "end": {"it_is": "an N₂ molecule", "bonds": ["N–N at 1.095 Å"], "its_anions": [{"atom": "N", "its_metals_(and_how_many_O_each_has)": "none", "Bader_charge_e": -0.02}, {"atom": "N", "its_metals_(and_how_many_O_each_has)": "none", "Bader_charge_e": -0.09}]}, "end_over_the_start_eV": {"r²SCAN": 0.65, "HSE06": 0.7, "DD-PBE0": 0.71, "HISS": 0.74, "HSE06, relaxed": 0.69}, "barrier_eV": {"r²SCAN": 0.8, "HSE06": 0.81, "DD-PBE0": 0.81, "HISS": 0.83, "HSE06, relaxed": 0.81}, "barrier's_range_across_methods": {"eV": 0.03, "percent_of_their_mean": 4}, "zero-point_change_eV": -0.01, "rates": {"100 °C": {"prefactor_THz": 2.6, "log10_of_the_rate_per_second": {"r²SCAN": 1.6, "HSE06": 1.5, "DD-PBE0": 1.5, "HISS": 1.1, "HSE06, relaxed": 1.5}, "range_in_decades": 0.4}, "250 °C": {"prefactor_THz": 2.5, "log10_of_the_rate_per_second": {"r²SCAN": 4.7, "HSE06": 4.6, "DD-PBE0": 4.6, "HISS": 4.4, "HSE06, relaxed": 4.6}, "range_in_decades": 0.3}, "400 °C": {"prefactor_THz": 2.5, "log10_of_the_rate_per_second": {"r²SCAN": 6.4, "HSE06": 6.4, "DD-PBE0": 6.4, "HISS": 6.2, "HSE06, relaxed": 6.4}, "range_in_decades": 0.2}}}], "barriers_of_the_other_hops_that_were_found,_in_r²SCAN_at_the_lower_cutoff_eV": [2.02]}], "note_on_the_runs": "A run of rough relaxations has up to four, with the time of all and the steps of the longest.", "run_times": ["rough r²SCAN relaxations of a search, in our DFT code, 3 runs (170 atoms): 490 to 1,412 s each on 4 vCPUs (AMD EPYC).", "rough r²SCAN bands, with their saddles and descents, in our DFT code, 7 runs (170 atoms): 826 to 3,423 s each on 4 vCPUs (AMD EPYC, Intel Xeon).", "r²SCAN saddle search and single point, in our DFT code (170 atoms): 638 s on 8 vCPUs (Intel Xeon).", "single points in HSE06, DD-PBE0, HISS, with the search for lower states, in our DFT code, 2 runs (170 atoms): 43 to 47 s each on one H100.", "HSE06 saddle search and single point, in our DFT code (170 atoms): 36 s on one H100.", "r²SCAN relaxation and single point, in our DFT code (170 atoms): 295 s on 8 vCPUs (AMD EPYC).", "HSE06 relaxation and single point, in our DFT code (170 atoms): 27 s on one H100.", "the whole cell's rough r²SCAN force constants, by finite differences, in our DFT code, 2 runs (170 atoms): 218 to 224 s each on one H100."]}